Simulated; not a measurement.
{"series": "Selective deposition: HfI₄ [hafnium tetraiodide] on a layer of SiMe₃(NMe₂) [(dimethylamino)trimethylsilane] on each surface", "what_changes": "the surface", "about": "These values are gathered from the members' own records, and the series may have further members that aren't given here. A pair of members is compared in the methods that have both. The methods disagree on it if two put it in opposite orders, each by more than any stated margin, and it's otherwise too close to tell if one is within that margin. Signs are counted likewise. A percentage is null where the mean size is within the margin. Agreement between methods doesn't show that they're right.", "quantities": [{"quantity": "the whole precursor's adsorption energy on the full layer, in eV", "methods_and_checks": ["Plane-wave PAW DFT on slabs in the DFT code. Learned potentials proposed the structures, r²SCAN+rVV10 converged them, and any other method is a single point on those. Energies have no zero-point terms. Each member has the fastest of its searched reactions, by transition-state theory at 250 °C and 10 Pa, so the sort can change along the series. A product can fall back until its by-product leaves, or until a further step uses it up, which is assumed to take a second. An H atom that splits off an arriving molecule on a metal is assumed not to return. The layer is one packing in a small periodic cell, on an ideal slab, and a missing molecule repeats in every cell. A real layer has a range of gaps, and boundaries and dirt, and can spread aside to make room. A co-reactant can also change it, as by hydrolysing a silane's remaining ligands. So these numbers don't say whether a real film grows. No barrier in a layer has been checked against a measurement. Forty cases on layers were searched again, from another seed and with twice the effort. In r²SCAN+rVV10, 76 bound states moved by 0.06 eV on average (5% of the binding), and three were lower by 0.2 to 0.9 eV. 126 reactions' tops moved by 0.15 eV (13% of their mean distance from the gas's level): 12 were lower by 0.2 to 1.3 eV, and 14 higher by 0.2 to 1.0. So the fastest rate at 250 °C moved over a hundredfold on 17 of 75 faces. Both searches share their potentials and their rules for sites, and can miss the same path. These are calculated steps on ideal slabs, and no forecast of whether or where a film grows, even where the methods agree. A rule that we built on such steps called 22 of 50 published cases of selective deposition rightly (44%), where always saying “no selectivity” gets 25."], "members": [{"member": "amorphous HfO₂ with 6.7 OH per nm²", "r²SCAN+rVV10": -0.94, "rev-vdW-DF2": -0.54, "optB88-vdW": -0.92, "HSE06-D3(BJ)": -1.57, "ωB97M-V": -1.46}, {"member": "amorphous SiO₂ with 4.1 OH per nm²", "r²SCAN+rVV10": -0.44, "rev-vdW-DF2": -0.37, "optB88-vdW": -0.63, "HSE06-D3(BJ)": -0.67, "ωB97M-V": -0.56}, {"member": "bare Ru(0001)", "r²SCAN+rVV10": -0.43, "rev-vdW-DF2": -0.38, "optB88-vdW": -0.54}, {"member": "bare W(110)", "r²SCAN+rVV10": -0.46, "rev-vdW-DF2": -0.41, "optB88-vdW": -0.63}], "agreement": {"margin": 0.1, "all methods": {"on_each_member's_sign": {"agree": 4, "disagree": 0}, "on_each_pair's_order": {"agree": 3, "disagree": 0, "too_close_to_tell": 3}}, "rev-vdW-DF2 against r²SCAN+rVV10": {"on_each_member's_sign": {"agree": 4, "disagree": 0}, "on_each_pair's_order": {"agree": 3, "disagree": 0, "too_close_to_tell": 3}, "mean_difference": 0.142, "mean_absolute_difference_as_percent_of_the_mean_size": 25.1, "mean_absolute_difference_in_changes_between_members_as_percent_of_their_mean_size": 69.0}, "optB88-vdW against r²SCAN+rVV10": {"on_each_member's_sign": {"agree": 4, "disagree": 0}, "on_each_pair's_order": {"agree": 3, "disagree": 0, "too_close_to_tell": 3}, "mean_difference": -0.113, "mean_absolute_difference_as_percent_of_the_mean_size": 21.6, "mean_absolute_difference_in_changes_between_members_as_percent_of_their_mean_size": 44.5}, "HSE06-D3(BJ) against r²SCAN+rVV10": {"on_each_member's_sign": {"agree": 2, "disagree": 0}, "on_each_pair's_order": {"agree": 1, "disagree": 0}, "mean_difference": -0.43, "mean_absolute_difference_as_percent_of_the_mean_size": 62.3, "mean_absolute_difference_in_changes_between_members_as_percent_of_their_mean_size": 80.0}, "ωB97M-V against r²SCAN+rVV10": {"on_each_member's_sign": {"agree": 2, "disagree": 0}, "on_each_pair's_order": {"agree": 1, "disagree": 0}, "mean_difference": -0.32, "mean_absolute_difference_as_percent_of_the_mean_size": 46.4, "mean_absolute_difference_in_changes_between_members_as_percent_of_their_mean_size": 80.0}}}, {"quantity": "the energy of the fastest reaction's top on the full layer, from the reactants, in eV", "methods_and_checks": ["Plane-wave PAW DFT on slabs in the DFT code. Learned potentials proposed the structures, r²SCAN+rVV10 converged them, and any other method is a single point on those. Energies have no zero-point terms. Each member has the fastest of its searched reactions, by transition-state theory at 250 °C and 10 Pa, so the sort can change along the series. A product can fall back until its by-product leaves, or until a further step uses it up, which is assumed to take a second. An H atom that splits off an arriving molecule on a metal is assumed not to return. The layer is one packing in a small periodic cell, on an ideal slab, and a missing molecule repeats in every cell. A real layer has a range of gaps, and boundaries and dirt, and can spread aside to make room. A co-reactant can also change it, as by hydrolysing a silane's remaining ligands. So these numbers don't say whether a real film grows. No barrier in a layer has been checked against a measurement. Forty cases on layers were searched again, from another seed and with twice the effort. In r²SCAN+rVV10, 76 bound states moved by 0.06 eV on average (5% of the binding), and three were lower by 0.2 to 0.9 eV. 126 reactions' tops moved by 0.15 eV (13% of their mean distance from the gas's level): 12 were lower by 0.2 to 1.3 eV, and 14 higher by 0.2 to 1.0. So the fastest rate at 250 °C moved over a hundredfold on 17 of 75 faces. Both searches share their potentials and their rules for sites, and can miss the same path. These are calculated steps on ideal slabs, and no forecast of whether or where a film grows, even where the methods agree. A rule that we built on such steps called 22 of 50 published cases of selective deposition rightly (44%), where always saying “no selectivity” gets 25."], "members": [{"member": "amorphous HfO₂ with 6.7 OH per nm²", "note": "O–H* + HfI₄ → O–HfI₃* + HI.", "r²SCAN+rVV10": 0.51, "rev-vdW-DF2": 0.85, "optB88-vdW": 0.53, "HSE06-D3(BJ)": -0.13, "ωB97M-V": 0.02}, {"member": "amorphous SiO₂ with 4.1 OH per nm²", "note": "O–H* + HfI₄ → O–HfI₃* + HI.", "r²SCAN+rVV10": 1.55, "rev-vdW-DF2": 1.82, "optB88-vdW": 1.48, "HSE06-D3(BJ)": 1.22, "ωB97M-V": 1.3}, {"member": "bare W(110)", "note": "HfI₄ → its products* (Hf–I parted), between the inhibitors. Its top is a constrained structure, and no saddle. Somewhere on its path inhibitors have moved across the face, with no barrier calculated for that. Somewhere on its path other bonds changed too, or an inhibitor was pushed up.", "r²SCAN+rVV10": -0.34, "rev-vdW-DF2": -0.24, "optB88-vdW": -0.49}], "agreement": {"margin": 0.1, "all methods": {"on_each_member's_sign": {"agree": 2, "disagree": 1}, "on_each_pair's_order": {"agree": 3, "disagree": 0}}, "rev-vdW-DF2 against r²SCAN+rVV10": {"on_each_member's_sign": {"agree": 3, "disagree": 0}, "on_each_pair's_order": {"agree": 3, "disagree": 0}, "mean_difference": 0.237, "mean_absolute_difference_as_percent_of_the_mean_size": 29.6, "mean_absolute_difference_in_changes_between_members_as_percent_of_their_mean_size": 12.7}, "optB88-vdW against r²SCAN+rVV10": {"on_each_member's_sign": {"agree": 3, "disagree": 0}, "on_each_pair's_order": {"agree": 3, "disagree": 0}, "mean_difference": -0.0667, "mean_absolute_difference_as_percent_of_the_mean_size": 10.0, "mean_absolute_difference_in_changes_between_members_as_percent_of_their_mean_size": 9.0}, "HSE06-D3(BJ) against r²SCAN+rVV10": {"on_each_member's_sign": {"agree": 1, "disagree": 1}, "on_each_pair's_order": {"agree": 1, "disagree": 0}, "mean_difference": -0.485, "mean_absolute_difference_as_percent_of_the_mean_size": 47.1, "mean_absolute_difference_in_changes_between_members_as_percent_of_their_mean_size": 29.8}, "ωB97M-V against r²SCAN+rVV10": {"on_each_member's_sign": {"agree": 1, "disagree": 0, "too_close_to_tell": 1}, "on_each_pair's_order": {"agree": 1, "disagree": 0}, "mean_difference": -0.37, "mean_absolute_difference_as_percent_of_the_mean_size": 35.9, "mean_absolute_difference_in_changes_between_members_as_percent_of_their_mean_size": 23.1}}}, {"quantity": "the whole precursor's adsorption energy on the layer with one molecule missing, in eV", "methods_and_checks": ["Plane-wave PAW DFT on slabs in the DFT code. Learned potentials proposed the structures, r²SCAN+rVV10 converged them, and any other method is a single point on those. Energies have no zero-point terms. Each member has the fastest of its searched reactions, by transition-state theory at 250 °C and 10 Pa, so the sort can change along the series. A product can fall back until its by-product leaves, or until a further step uses it up, which is assumed to take a second. An H atom that splits off an arriving molecule on a metal is assumed not to return. The layer is one packing in a small periodic cell, on an ideal slab, and a missing molecule repeats in every cell. A real layer has a range of gaps, and boundaries and dirt, and can spread aside to make room. A co-reactant can also change it, as by hydrolysing a silane's remaining ligands. So these numbers don't say whether a real film grows. No barrier in a layer has been checked against a measurement. Forty cases on layers were searched again, from another seed and with twice the effort. In r²SCAN+rVV10, 76 bound states moved by 0.06 eV on average (5% of the binding), and three were lower by 0.2 to 0.9 eV. 126 reactions' tops moved by 0.15 eV (13% of their mean distance from the gas's level): 12 were lower by 0.2 to 1.3 eV, and 14 higher by 0.2 to 1.0. So the fastest rate at 250 °C moved over a hundredfold on 17 of 75 faces. Both searches share their potentials and their rules for sites, and can miss the same path. These are calculated steps on ideal slabs, and no forecast of whether or where a film grows, even where the methods agree. A rule that we built on such steps called 22 of 50 published cases of selective deposition rightly (44%), where always saying “no selectivity” gets 25."], "members": [{"member": "amorphous HfO₂ with 6.7 OH per nm²", "note": "It binds more strongly beyond a barrier to its entry.", "r²SCAN+rVV10": -1.38, "rev-vdW-DF2": -0.95, "optB88-vdW": -1.26, "HSE06-D3(BJ)": -1.97, "ωB97M-V": -1.86}, {"member": "amorphous SiO₂ with 4.1 OH per nm²", "r²SCAN+rVV10": -0.7, "rev-vdW-DF2": -0.48, "optB88-vdW": -0.8, "HSE06-D3(BJ)": -1.02, "ωB97M-V": -0.97}, {"member": "bare Ru(0001)", "r²SCAN+rVV10": -4.97, "rev-vdW-DF2": -4.32, "optB88-vdW": -4.28}, {"member": "bare W(110)", "r²SCAN+rVV10": -4.85, "rev-vdW-DF2": -4.31, "optB88-vdW": -4.14}], "agreement": {"margin": 0.1, "all methods": {"on_each_member's_sign": {"agree": 4, "disagree": 0}, "on_each_pair's_order": {"agree": 5, "disagree": 0, "too_close_to_tell": 1}}, "rev-vdW-DF2 against r²SCAN+rVV10": {"on_each_member's_sign": {"agree": 4, "disagree": 0}, "on_each_pair's_order": {"agree": 5, "disagree": 0, "too_close_to_tell": 1}, "mean_difference": 0.46, "mean_absolute_difference_as_percent_of_the_mean_size": 15.5, "mean_absolute_difference_in_changes_between_members_as_percent_of_their_mean_size": 8.6}, "optB88-vdW against r²SCAN+rVV10": {"on_each_member's_sign": {"agree": 4, "disagree": 0}, "on_each_pair's_order": {"agree": 6, "disagree": 0}, "mean_difference": 0.355, "mean_absolute_difference_as_percent_of_the_mean_size": 13.6, "mean_absolute_difference_in_changes_between_members_as_percent_of_their_mean_size": 18.4}, "HSE06-D3(BJ) against r²SCAN+rVV10": {"on_each_member's_sign": {"agree": 2, "disagree": 0}, "on_each_pair's_order": {"agree": 1, "disagree": 0}, "mean_difference": -0.455, "mean_absolute_difference_as_percent_of_the_mean_size": 43.8, "mean_absolute_difference_in_changes_between_members_as_percent_of_their_mean_size": 39.7}, "ωB97M-V against r²SCAN+rVV10": {"on_each_member's_sign": {"agree": 2, "disagree": 0}, "on_each_pair's_order": {"agree": 1, "disagree": 0}, "mean_difference": -0.375, "mean_absolute_difference_as_percent_of_the_mean_size": 36.1, "mean_absolute_difference_in_changes_between_members_as_percent_of_their_mean_size": 30.9}}}, {"quantity": "the energy of the fastest reaction's top on the layer with one molecule missing, from the reactants, in eV", "methods_and_checks": ["Plane-wave PAW DFT on slabs in the DFT code. Learned potentials proposed the structures, r²SCAN+rVV10 converged them, and any other method is a single point on those. Energies have no zero-point terms. Each member has the fastest of its searched reactions, by transition-state theory at 250 °C and 10 Pa, so the sort can change along the series. A product can fall back until its by-product leaves, or until a further step uses it up, which is assumed to take a second. An H atom that splits off an arriving molecule on a metal is assumed not to return. The layer is one packing in a small periodic cell, on an ideal slab, and a missing molecule repeats in every cell. A real layer has a range of gaps, and boundaries and dirt, and can spread aside to make room. A co-reactant can also change it, as by hydrolysing a silane's remaining ligands. So these numbers don't say whether a real film grows. No barrier in a layer has been checked against a measurement. Forty cases on layers were searched again, from another seed and with twice the effort. In r²SCAN+rVV10, 76 bound states moved by 0.06 eV on average (5% of the binding), and three were lower by 0.2 to 0.9 eV. 126 reactions' tops moved by 0.15 eV (13% of their mean distance from the gas's level): 12 were lower by 0.2 to 1.3 eV, and 14 higher by 0.2 to 1.0. So the fastest rate at 250 °C moved over a hundredfold on 17 of 75 faces. Both searches share their potentials and their rules for sites, and can miss the same path. These are calculated steps on ideal slabs, and no forecast of whether or where a film grows, even where the methods agree. A rule that we built on such steps called 22 of 50 published cases of selective deposition rightly (44%), where always saying “no selectivity” gets 25."], "members": [{"member": "amorphous HfO₂ with 6.7 OH per nm²", "note": "O–H* + HfI₄ → O–HfI₃* + HI. Its top is a constrained structure, and no saddle. Somewhere on its path other bonds changed too, or an inhibitor was pushed up.", "r²SCAN+rVV10": -0.59, "rev-vdW-DF2": -0.37, "optB88-vdW": -0.68, "HSE06-D3(BJ)": -1.12, "ωB97M-V": -0.73}, {"member": "amorphous SiO₂ with 4.1 OH per nm²", "note": "O–H* + HfI₄ → O–HfI₃* + HI.", "r²SCAN+rVV10": -0.01, "rev-vdW-DF2": 0.15, "optB88-vdW": -0.18, "HSE06-D3(BJ)": -0.28, "ωB97M-V": -0.18}, {"member": "bare Ru(0001)", "note": "HfI₄ → its products* (Hf–I parted). It's taken to have no barrier, which DFT didn't test. Somewhere on its path inhibitors have moved across the face, with no barrier calculated for that."}, {"member": "bare W(110)", "note": "No further reaction was searched, since in the learned potential the precursor reacts freely with the face itself. The products of scission of its Hf–I bond didn't keep their bonds as DFT relaxed them."}], "agreement": {"margin": 0.1, "all methods": {"on_each_member's_sign": {"agree": 1, "disagree": 1}, "on_each_pair's_order": {"agree": 1, "disagree": 0}}, "rev-vdW-DF2 against r²SCAN+rVV10": {"on_each_member's_sign": {"agree": 1, "disagree": 0, "too_close_to_tell": 1}, "on_each_pair's_order": {"agree": 1, "disagree": 0}, "mean_difference": 0.19, "mean_absolute_difference_as_percent_of_the_mean_size": 63.3, "mean_absolute_difference_in_changes_between_members_as_percent_of_their_mean_size": 10.3}, "optB88-vdW against r²SCAN+rVV10": {"on_each_member's_sign": {"agree": 1, "disagree": 0, "too_close_to_tell": 1}, "on_each_pair's_order": {"agree": 1, "disagree": 0}, "mean_difference": -0.13, "mean_absolute_difference_as_percent_of_the_mean_size": 43.3, "mean_absolute_difference_in_changes_between_members_as_percent_of_their_mean_size": 13.8}, "HSE06-D3(BJ) against r²SCAN+rVV10": {"on_each_member's_sign": {"agree": 1, "disagree": 0, "too_close_to_tell": 1}, "on_each_pair's_order": {"agree": 1, "disagree": 0}, "mean_difference": -0.4, "mean_absolute_difference_as_percent_of_the_mean_size": 133.3, "mean_absolute_difference_in_changes_between_members_as_percent_of_their_mean_size": 44.8}, "ωB97M-V against r²SCAN+rVV10": {"on_each_member's_sign": {"agree": 1, "disagree": 0, "too_close_to_tell": 1}, "on_each_pair's_order": {"agree": 1, "disagree": 0}, "mean_difference": -0.155, "mean_absolute_difference_as_percent_of_the_mean_size": 51.7, "mean_absolute_difference_in_changes_between_members_as_percent_of_their_mean_size": 5.2}}}]}